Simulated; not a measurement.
{"material": "I4/mmm WSi₂(001) on R3m InGaZnO₄(11-20)", "family": "metals on semiconductors and insulators", "design": {"substrate": "InGaZnO4", "film": "WSi2", "fit": 1}, "method": "One abrupt interface between two stoichiometric slabs in vacuum, at 0 K, with the film strained to the substrate. Indices are on the axes of each space group's standard setting. Each crystal was relaxed beforehand in r²SCAN+rVV10 in VASP. The learned potential PET-MAD ranked its faces and endings, and with D3 chose the arrangement, and but for magnetic metals and some other magnets set the film's thinning and inner displacements and each slab's far face, which DFT holds as they are. r²SCAN+rVV10 in our DFT code (PAW, 480 eV, dipole correction) relaxed up to 6 Å on each side of the interface, and the same atoms of each slab alone, for up to three pairs of endings. The values are those of the pair with the highest work of separation less the cost of its two cuts, which is the potential's less what the bare slabs gain in DFT. Band edges are those of the unstrained bulk crystals in HSE06, plus any spin–orbit shift from r²SCAN in VASP, lined up by the atoms' potentials in each slab's middle, and followed to the interface along any field there.", "check_against_measurements": {"summary": "The barriers were compared with published measurements on 249 pairs, whatever face was measured and with a pair's two barriers related by its measured gap, and were 0.45 eV off for electrons and 0.53 for holes (root mean square), with the largest misses on wide gaps. Their differences between two substrates under one metal beat predicting none, though for electrons only narrowly without the gaps of over 5 eV, but those between two metals on one substrate didn't: they were 0.44 eV off against 0.38, though 70% of those measured at 0.2 eV or more had the right sign. The works were compared with those of 62 pairs, mostly from liquid drops on ceramics or glass and then raised by 28% (the median by which the solid metals' calculated surface energies exceed their liquids' measured surface tensions), and were 0.76 J/m² too high on average, most of all on nitrides, SiC and diamond, and their differences were worse than predicting none (1.04 against 0.54 J/m²). The dipole is unchecked. Where two metals' barriers were calculated to differ by 0.65 eV or more, the measured difference was typically a third of that, so a ranking of metals is the calculation's, and may not hold in real contacts. The 25 electron barriers that were calculated at 0.6 eV or less, with 1.5 eV or more for holes, were 0.5 eV too low on average. About a fifth of the library was added after this comparison: most of its magnets, ordered alloys and semimetals, every crystal of over 24 atoms, and those with Pr, Nd or a noble gas. Eleven electron barriers with those metals, seven of them Cr's, were then 0.77 eV off, or 0.43 without Cr on BN, which was 2.2 eV too low. Three more were stopped unfinished.", "properties": {"electron barrier": {"bar": "missed, with an error in a change of substrate of 0.63 eV, against a bar of 0.40 and 1.31 for predicting no change", "least_change_taken_as_resolved": "0.65 eV"}, "hole barrier": {"bar": "missed, with an error in a change of substrate of 0.80 eV, against a bar of 0.40 and 1.71 for predicting no change", "least_change_taken_as_resolved": "0.8 eV"}}, "failed": {"a barrier's change between two metals on one substrate": "an error of 0.44 eV, against a bar of 0.40 and 0.38 for predicting no change", "work of separation": "an error in a change of 1.04 J/m², against a bar of 0.45 and 0.54 for predicting no change"}}, "known_limit": "Against measurements of liquid metals on crystals with a gap, this method's works of separation did worse than predicting no change. They are those of ideal, clean faces, and can be many times the measured ones, above all on diamond, SiC and nitrides. Our DFT code often warns that a k-mesh, which is shifted off Γ, lacks the crystal's symmetry. For 107 bulk crystals with that warning, the HSE06 gaps were within 0.1 eV of VASP's. Its effect on the slabs is untested.", "warnings": ["InGaZnO₄ is a small ordered cell, which stands for a crystal whose mixed atoms are usually disordered. Its gap and band edges may differ from a random one's by a few tenths of an eV.", "Nothing tests how far the two crystals would react in time, or whether this interface could be grown. Other faces, endings or oxygen contents can give very different values."], "caution": "Some of these results are doubtful; see the notes after them.", "substrate": {"formula": "InGaZnO4", "space_group": "R3m", "lattice_lengths_A": [3.31, 3.31, 25.721], "face": "(11-20)", "cells_in_the_ending": 1, "outer_planes_before_relaxing": "InGaZnO₄, InGaZnO₄ at 1.7 Å", "on_the_relaxed_bare_face": "each element's outermost atom lies at a depth of 0.0 Å for O, 0.3 Å for In, 0.3 Å for Ga and 0.4 Å for Zn", "hse06_gap_eV": 2.99, "r2scan_rvv10_gap_without_spin_orbit_coupling_eV": 1.71, "spin_orbit_coupling_included": true, "bare_ionisation_energy_eV": 7.15, "bare_electron_affinity_eV": 4.16}, "film": {"formula": "WSi2", "space_group": "I4/mmm", "lattice_lengths_A": [3.204, 3.204, 7.795], "face": "(001)", "cells_in_the_ending": 1, "outer_planes_before_relaxing": "Si, W at 1.3 Å, Si at 2.6 Å", "on_the_relaxed_bare_face": "each element's outermost atom lies at a depth of 0.0 Å for Si and 1.3 Å for W", "note": "The lattice lengths are the unstrained crystal's, and the bare levels the strained film's.", "bare_work_function_eV": 4.66}, "fit": "10 cells of WSi₂(001) on 2 of InGaZnO₄(11-20), with [1-10] along [1-10-1], in 98.3 Å² and 244 atoms; the film is strained by −0.5% and −3.7% in the plane and +0.9% along its normal", "values": {"electron_barrier_eV": -0.26, "hole_barrier_eV": 3.25, "work_of_separation_J_per_m2": 2.45, "shortest_distance_across_A": 1.69, "interface_dipole_eV": 0.76}, "standard_errors": {"electron_barrier_eV": 0.26, "hole_barrier_eV": 0.26, "interface_dipole_eV": 0.26}, "definitions": {"electron_barrier_eV": "The substrate's conduction edge less the Fermi level.", "hole_barrier_eV": "The Fermi level less the substrate's valence edge.", "work_of_separation_J_per_m2": "The energy to part the interface into two relaxed slabs, with the film still strained.", "shortest_distance_across_A": "The shortest distance between an atom of the substrate and one of the film.", "interface_dipole_eV": "How far joining raises the film's levels against the substrate's, from where a common vacuum level puts them.", "standard_errors": "Rough allowances for tied endings, a field in a slab, charge in r²SCAN's bands or a semimetal's gap on the k-mesh. They aren't statistical, and leave out the method's own error."}, "search": ["the learned potential PET-MAD, with D3's dispersion, relaxed 32 placings, and has a work of separation of 2.37 J/m² for this one", "InGaZnO₄ ends, before relaxing and in one cell of its face, in InGaZnO₄, InGaZnO₄ at 1.7 Å", "WSi₂ ends, before relaxing and in one cell of its face, in Si, W at 1.3 Å, Si at 2.6 Å"], "other_endings": [], "bonding": "shortest distance across 1.69 Å (Si–O, the film's atom first); contacts within 1.17 times their covalent radii and 0.7 Å of both atoms' shortest: Si–O 8.1 per nm² at 1.69–1.77 Å, Si–In 1.0 per nm² at 2.38 Å, Si–Ga 1.0 per nm² at 2.45 Å, W–Ga 2.0 per nm² at 2.60–3.00 Å, W–Zn 1.0 per nm² at 2.76 Å, W–In 1.0 per nm² at 2.80 Å", "structure": {"cell_A": [[1.911, 8.574, 0.0], [-11.466, 0.0, 0.0], [0.0, 0.0, 43.2]], "symbols": "Zn In Ga O O O O Zn In Ga O O O O Zn In Ga O O O O Zn In Ga O O O O Zn In Ga O O O O Zn In Ga O O O O Zn In Ga O O O O Zn In Ga O O O O Zn In Ga O O O O Zn In Ga O O O O Zn In Ga O O O O Zn In Ga O O O O Zn In Ga O O O O Zn In Ga O O O O Zn In Ga O O O O Zn In Ga O O O O Zn In Ga O O O O Zn In Ga O O O O Zn In Ga O O O O Zn In Ga O O O O Zn In Ga O O O O Zn In Ga O O O O Si W Si Si W Si Si W Si Si W Si Si W Si Si W Si Si W Si Si W Si Si W Si Si W Si Si W Si Si W Si Si W Si Si W Si Si W Si Si W Si Si W Si Si W Si Si W Si Si W Si Si W Si Si W Si Si W Si Si W Si Si W Si Si W Si Si W Si Si W Si Si W Si Si W Si", "substrate_atoms": 154, "positions_from_the_learned_potential_A": [[-11.1, 0.28, 7.54], [-3.8, 3.44, 7.43], [-2.1, 6.02, 7.44], [-3.95, 5.73, 7.31], [-1.9, 7.83, 7.2], [-1.84, 4.18, 7.17], [0.31, 2.14, 7.28], [-0.9, 8.57, 8.82], [-0.93, 3.05, 8.84], [0.92, 6.09, 8.92], [-0.96, 6.1, 8.99], [1.03, 8.07, 8.81], [-4.85, 4.14, 9.15], [-2.82, 2.0, 8.84], [-9.53, 8.55, 10.59], [-3.82, 2.96, 10.6], [-1.92, 6.05, 10.6], [-3.82, 6.18, 10.58], [-1.86, 8.07, 10.54], [-1.95, 4.1, 10.56], [-0.02, 1.94, 10.57], [-2.87, 0.01, 12.23], [-0.96, 3.03, 12.23], [0.96, 6.06, 12.23], [-0.96, 6.07, 12.23], [0.96, 8.02, 12.23], [-4.78, 4.11, 12.23], [-2.87, 1.97, 12.23], [-0.0, 0.01, 13.88], [-3.82, 3.03, 13.88], [-1.91, 6.06, 13.88], [-3.82, 6.07, 13.88], [-1.91, 8.02, 13.88], [-1.91, 4.11, 13.88], [0.0, 1.97, 13.88], [-2.87, 0.01, 15.54], [-0.96, 3.03, 15.54], [0.96, 6.06, 15.54], [-0.96, 6.07, 15.54], [0.96, 8.02, 15.54], [-4.78, 4.11, 15.54], [-2.87, 1.97, 15.54], [-0.0, 0.01, 17.19], [-3.82, 3.03, 17.19], [-1.91, 6.06, 17.19], [-3.82, 6.07, 17.19], [-1.91, 8.02, 17.19], [-1.91, 4.11, 17.19], [0.0, 1.97, 17.19], [-2.87, 0.01, 18.85], [-0.96, 3.03, 18.85], [0.96, 6.06, 18.85], [-0.96, 6.07, 18.85], [0.96, 8.02, 18.85], [-4.78, 4.11, 18.85], [-2.87, 1.97, 18.85], [-11.45, 0.06, 20.41], [-3.83, 3.05, 20.48], [-1.91, 6.0, 20.48], [-3.8, 6.05, 20.48], [-1.9, 7.97, 20.48], [-1.88, 4.06, 20.57], [0.06, 2.01, 20.64], [-0.89, 8.36, 22.06], [-1.04, 2.98, 22.25], [0.95, 6.05, 22.21], [-1.02, 6.06, 22.22], [1.02, 7.95, 22.06], [-4.74, 4.1, 22.12], [-2.87, 1.78, 21.99], [-11.08, 0.04, 23.43], [-3.58, 1.89, 23.92], [-1.93, 5.83, 23.92], [-3.96, 6.06, 23.85], [-1.95, 7.94, 23.89], [-2.36, 3.88, 23.88], [-0.89, 1.41, 23.91], [-5.37, 0.28, 7.54], [-9.53, 3.44, 7.43], [-7.84, 6.02, 7.44], [-9.68, 5.73, 7.31], [-7.63, 7.83, 7.2], [-7.58, 4.18, 7.17], [-5.42, 2.14, 7.28], [-6.64, 8.57, 8.82], [-6.66, 3.05, 8.84], [-4.81, 6.09, 8.92], [-6.7, 6.1, 8.99], [-4.71, 8.07, 8.81], [0.88, 4.14, 9.15], [-8.55, 2.0, 8.84], [-3.8, 8.55, 10.59], [-9.55, 2.96, 10.6], [-7.65, 6.05, 10.6], [-9.55, 6.18, 10.58], [-7.6, 8.07, 10.54], [-7.68, 4.1, 10.56], [-5.75, 1.94, 10.57], [-8.6, 0.01, 12.23], [-6.69, 3.03, 12.23], [-4.78, 6.06, 12.23], [-6.69, 6.07, 12.23], [-4.78, 8.02, 12.23], [-10.51, 4.11, 12.23], [-8.6, 1.97, 12.23], [-5.73, 0.01, 13.88], [-9.55, 3.03, 13.88], [-7.64, 6.06, 13.88], [-9.55, 6.07, 13.88], [-7.64, 8.02, 13.88], [-7.64, 4.11, 13.88], [-5.73, 1.97, 13.88], [-8.6, 0.01, 15.54], [-6.69, 3.03, 15.54], [-4.78, 6.06, 15.54], [-6.69, 6.07, 15.54], [-4.78, 8.02, 15.54], [-10.51, 4.11, 15.54], [-8.6, 1.97, 15.54], [-5.73, 0.01, 17.19], [-9.55, 3.03, 17.19], [-7.64, 6.06, 17.19], [-9.55, 6.07, 17.19], [-7.64, 8.02, 17.19], [-7.64, 4.11, 17.19], [-5.73, 1.97, 17.19], [-8.6, 0.01, 18.85], [-6.69, 3.03, 18.85], [-4.78, 6.06, 18.85], [-6.69, 6.07, 18.85], [-4.78, 8.02, 18.85], [-10.51, 4.11, 18.85], [-8.6, 1.97, 18.85], [-5.68, 0.0, 20.45], [-9.52, 3.14, 20.43], [-7.64, 6.07, 20.51], [-9.56, 5.98, 20.53], [-7.65, 8.04, 20.53], [-7.58, 4.16, 20.55], [-5.72, 1.96, 20.51], [-8.36, 0.09, 21.93], [-6.54, 3.11, 22.16], [-4.76, 5.98, 22.11], [-6.66, 6.19, 22.21], [-4.65, 8.0, 22.16], [0.9, 4.14, 22.26], [-8.43, 2.07, 21.99], [-4.15, 8.35, 24.0], [-9.39, 3.0, 23.57], [-7.21, 6.32, 23.99], [-9.17, 6.61, 23.87], [-9.08, 0.06, 23.82], [-7.55, 4.22, 23.9], [-5.79, 1.89, 23.85], [-5.62, 1.89, 36.03], [-3.42, 1.46, 34.69], [-5.62, 1.89, 33.44], [-3.42, 1.46, 32.13], [-5.62, 1.89, 30.82], [-3.43, 1.48, 29.51], [-5.61, 1.87, 28.16], [-3.4, 1.55, 26.76], [-5.83, 2.0, 25.57], [-7.34, 4.46, 36.03], [-5.14, 4.03, 34.69], [-7.34, 4.46, 33.44], [-5.14, 4.03, 32.13], [-7.34, 4.46, 30.82], [-5.14, 4.04, 29.49], [-7.31, 4.45, 28.19], [-5.11, 4.04, 26.9], [-7.35, 4.23, 25.61], [-4.66, 6.18, 36.03], [-2.47, 5.75, 34.69], [-4.66, 6.18, 33.44], [-2.47, 5.75, 32.13], [-4.66, 6.18, 30.82], [-2.47, 5.77, 29.51], [-4.67, 6.2, 28.13], [-2.4, 5.81, 26.92], [-4.51, 6.07, 25.48], [-8.29, 0.18, 36.03], [-4.19, 8.32, 34.69], [-8.29, 0.17, 33.44], [-4.19, 8.32, 32.13], [-8.3, 0.18, 30.82], [-4.19, 8.32, 29.49], [-8.3, 0.08, 28.15], [-4.21, 8.32, 26.78], [-8.52, 0.2, 25.46], [-10.01, 2.75, 36.03], [-7.82, 2.32, 34.69], [-10.01, 2.75, 33.44], [-7.82, 2.32, 32.13], [-10.02, 2.75, 30.82], [-7.81, 2.3, 29.51], [-10.02, 2.71, 28.28], [-7.87, 2.25, 26.98], [-10.12, 2.67, 25.8], [-0.27, 5.32, 36.03], [-9.54, 4.89, 34.69], [-0.27, 5.32, 33.44], [-9.54, 4.89, 32.13], [-0.27, 5.32, 30.82], [-9.53, 4.88, 29.52], [-0.25, 5.36, 28.22], [-9.54, 4.84, 27.0], [-0.15, 5.35, 25.56], [-9.06, 7.03, 36.03], [-6.86, 6.61, 34.69], [-9.06, 7.03, 33.44], [-6.86, 6.6, 32.13], [-9.06, 7.04, 30.82], [-6.86, 6.59, 29.5], [-9.05, 6.99, 28.2], [-6.88, 6.53, 26.69], [-9.26, 6.87, 25.6], [-1.22, 1.03, 36.03], [-10.49, 0.6, 34.69], [-1.22, 1.03, 33.44], [-10.49, 0.6, 32.13], [-1.23, 1.03, 30.82], [-10.5, 0.58, 29.52], [-1.25, 1.06, 28.21], [-10.53, 0.54, 26.98], [-1.09, 1.19, 25.58], [-2.94, 3.6, 36.03], [-0.75, 3.18, 34.69], [-2.94, 3.6, 33.44], [-0.75, 3.18, 32.13], [-2.94, 3.61, 30.82], [-0.75, 3.19, 29.53], [-2.94, 3.64, 28.19], [-0.72, 3.22, 27.03], [-2.69, 3.76, 25.59], [-1.99, 7.89, 36.03], [0.21, 7.46, 34.69], [-1.99, 7.89, 33.44], [0.21, 7.46, 32.13], [-1.99, 7.89, 30.82], [0.21, 7.47, 29.51], [-2.0, 7.97, 28.17], [0.21, 7.51, 26.95], [-1.9, 7.96, 25.59]], "relaxed_positions_A": [[-11.1, 0.28, 7.54], [-3.8, 3.44, 7.43], [-2.1, 6.02, 7.44], [-3.95, 5.73, 7.31], [-1.9, 7.83, 7.2], [-1.84, 4.18, 7.17], [0.31, 2.14, 7.28], [-0.9, 8.57, 8.82], [-0.93, 3.05, 8.84], [0.92, 6.09, 8.92], [-0.96, 6.1, 8.99], [1.03, 8.07, 8.81], [-4.85, 4.14, 9.15], [-2.82, 2.0, 8.84], [-9.53, 8.55, 10.59], [-3.82, 2.96, 10.6], [-1.92, 6.05, 10.6], [-3.82, 6.18, 10.58], [-1.86, 8.07, 10.54], [-1.95, 4.1, 10.56], [-0.02, 1.94, 10.57], [-2.87, 0.01, 12.23], [-0.96, 3.03, 12.23], [0.96, 6.06, 12.23], [-0.96, 6.07, 12.23], [0.96, 8.02, 12.23], [-4.78, 4.11, 12.23], [-2.87, 1.97, 12.23], [0.0, 0.01, 13.88], [-3.82, 3.03, 13.88], [-1.91, 6.06, 13.88], [-3.82, 6.07, 13.88], [-1.91, 8.02, 13.88], [-1.91, 4.11, 13.88], [0.0, 1.97, 13.88], [-2.87, 0.01, 15.54], [-0.96, 3.03, 15.54], [0.96, 6.06, 15.54], [-0.96, 6.07, 15.54], [0.96, 8.02, 15.54], [-4.78, 4.11, 15.54], [-2.87, 1.97, 15.54], [0.0, 0.01, 17.19], [-3.82, 3.03, 17.19], [-1.91, 6.06, 17.19], [-3.82, 6.07, 17.19], [-1.91, 8.02, 17.19], [-1.91, 4.11, 17.19], [0.0, 1.97, 17.19], [-2.87, 0.01, 18.85], [-0.96, 3.03, 18.85], [0.96, 6.06, 18.85], [-0.96, 6.07, 18.85], [0.96, 8.02, 18.85], [-4.78, 4.11, 18.85], [-2.87, 1.97, 18.85], [-11.45, 0.06, 20.42], [-3.83, 3.04, 20.49], [-1.92, 6.0, 20.49], [-3.81, 6.07, 20.48], [-1.91, 7.96, 20.46], [-1.89, 4.06, 20.56], [0.04, 2.01, 20.61], [-0.9, 8.35, 22.06], [-1.03, 2.98, 22.25], [0.95, 6.04, 22.24], [-1.03, 6.06, 22.2], [1.0, 7.95, 22.05], [-4.76, 4.11, 22.08], [-2.86, 1.77, 21.99], [-11.1, 0.02, 23.42], [-3.56, 1.86, 23.92], [-1.88, 5.83, 23.96], [-4.0, 6.05, 23.86], [-1.94, 7.97, 23.87], [-2.36, 3.87, 23.87], [-0.87, 1.4, 23.93], [-5.37, 0.28, 7.54], [-9.53, 3.44, 7.43], [-7.84, 6.02, 7.44], [-9.68, 5.73, 7.31], [-7.63, 7.83, 7.2], [-7.58, 4.18, 7.17], [-5.42, 2.14, 7.28], [-6.64, 8.57, 8.82], [-6.66, 3.05, 8.84], [-4.81, 6.09, 8.92], [-6.7, 6.1, 8.99], [-4.71, 8.07, 8.81], [0.88, 4.14, 9.15], [-8.55, 2.0, 8.84], [-3.8, 8.55, 10.59], [-9.55, 2.96, 10.6], [-7.65, 6.05, 10.6], [-9.55, 6.18, 10.58], [-7.6, 8.07, 10.54], [-7.68, 4.1, 10.56], [-5.75, 1.94, 10.57], [-8.6, 0.01, 12.23], [-6.69, 3.03, 12.23], [-4.78, 6.06, 12.23], [-6.69, 6.07, 12.23], [-4.78, 8.02, 12.23], [-10.51, 4.11, 12.23], [-8.6, 1.97, 12.23], [-5.73, 0.01, 13.88], [-9.55, 3.03, 13.88], [-7.64, 6.06, 13.88], [-9.55, 6.07, 13.88], [-7.64, 8.02, 13.88], [-7.64, 4.11, 13.88], [-5.73, 1.97, 13.88], [-8.6, 0.01, 15.54], [-6.69, 3.03, 15.54], [-4.78, 6.06, 15.54], [-6.69, 6.07, 15.54], [-4.78, 8.02, 15.54], [-10.51, 4.11, 15.54], [-8.6, 1.97, 15.54], [-5.73, 0.01, 17.19], [-9.55, 3.03, 17.19], [-7.64, 6.06, 17.19], [-9.55, 6.07, 17.19], [-7.64, 8.02, 17.19], [-7.64, 4.11, 17.19], [-5.73, 1.97, 17.19], [-8.6, 0.01, 18.85], [-6.69, 3.03, 18.85], [-4.78, 6.06, 18.85], [-6.69, 6.07, 18.85], [-4.78, 8.02, 18.85], [-10.51, 4.11, 18.85], [-8.6, 1.97, 18.85], [-5.69, 0.01, 20.48], [-9.53, 3.13, 20.45], [-7.65, 6.07, 20.52], [-9.56, 5.99, 20.52], [-7.64, 8.04, 20.52], [-7.59, 4.16, 20.53], [-5.73, 1.96, 20.5], [-8.37, 0.09, 21.95], [-6.55, 3.1, 22.17], [-4.77, 5.99, 22.12], [-6.67, 6.21, 22.19], [-4.65, 8.0, 22.18], [0.91, 4.13, 22.22], [-8.43, 2.07, 21.97], [-4.15, 8.34, 24.05], [-9.4, 2.95, 23.59], [-7.2, 6.26, 23.99], [-9.18, 6.58, 23.83], [-9.12, 0.14, 23.83], [-7.55, 4.2, 23.9], [-5.76, 1.9, 23.84], [-5.61, 1.89, 36.1], [-3.42, 1.46, 34.76], [-5.61, 1.89, 33.52], [-3.42, 1.46, 32.2], [-5.62, 1.89, 30.89], [-3.42, 1.48, 29.58], [-5.6, 1.86, 28.21], [-3.39, 1.58, 26.7], [-5.82, 2.02, 25.56], [-7.33, 4.46, 36.1], [-5.14, 4.03, 34.76], [-7.33, 4.46, 33.52], [-5.14, 4.03, 32.2], [-7.34, 4.46, 30.89], [-5.14, 4.04, 29.55], [-7.32, 4.46, 28.24], [-5.14, 4.03, 27.0], [-7.33, 4.19, 25.61], [-4.66, 6.18, 36.1], [-2.46, 5.75, 34.76], [-4.66, 6.18, 33.52], [-2.46, 5.75, 32.2], [-4.66, 6.18, 30.89], [-2.46, 5.77, 29.55], [-4.67, 6.19, 28.17], [-2.42, 5.82, 26.92], [-4.54, 6.06, 25.5], [-8.29, 0.17, 36.1], [-4.18, 8.32, 34.76], [-8.29, 0.17, 33.52], [-4.18, 8.32, 32.2], [-8.29, 0.18, 30.89], [-4.19, 8.32, 29.55], [-8.3, 0.07, 28.18], [-4.21, 8.33, 26.81], [-8.53, 0.24, 25.46], [-10.01, 2.75, 36.1], [-7.81, 2.32, 34.76], [-10.01, 2.75, 33.52], [-7.81, 2.32, 32.2], [-10.01, 2.75, 30.89], [-7.81, 2.3, 29.57], [-10.01, 2.69, 28.33], [-7.85, 2.24, 26.99], [-10.11, 2.67, 25.84], [-0.26, 5.32, 36.1], [-9.53, 4.89, 34.76], [-0.26, 5.32, 33.52], [-9.53, 4.89, 32.2], [-0.27, 5.32, 30.89], [-9.53, 4.88, 29.59], [-0.24, 5.37, 28.26], [-9.52, 4.82, 27.08], [-0.08, 5.35, 25.56], [-9.05, 7.03, 36.1], [-6.86, 6.61, 34.76], [-9.05, 7.03, 33.52], [-6.86, 6.6, 32.2], [-9.06, 7.03, 30.89], [-6.85, 6.59, 29.59], [-9.05, 6.99, 28.25], [-6.87, 6.52, 26.55], [-9.3, 6.77, 25.59], [-1.22, 1.03, 36.1], [-10.49, 0.6, 34.76], [-1.22, 1.03, 33.52], [-10.49, 0.6, 32.2], [-1.22, 1.03, 30.89], [-10.49, 0.58, 29.58], [-1.25, 1.08, 28.27], [-10.54, 0.53, 27.04], [-1.06, 1.24, 25.61], [-2.94, 3.6, 36.1], [-0.74, 3.18, 34.76], [-2.94, 3.6, 33.52], [-0.74, 3.17, 32.2], [-2.94, 3.6, 30.89], [-0.74, 3.19, 29.59], [-2.94, 3.64, 28.24], [-0.71, 3.23, 27.09], [-2.62, 3.76, 25.59], [-1.98, 7.89, 36.1], [0.21, 7.46, 34.76], [-1.98, 7.89, 33.52], [0.21, 7.46, 32.2], [-1.99, 7.89, 30.89], [0.21, 7.47, 29.56], [-2.0, 7.97, 28.2], [0.23, 7.53, 26.98], [-1.87, 7.93, 25.6]], "largest_force_eV_per_A": 0.078}, "notes_on_the_results": {"warnings": ["The Fermi level has reached r²SCAN's own conduction band, whose carriers hold it back, so the barriers are less sure. The edges are read just behind the relaxed atoms.", "A negative barrier's size isn't reliable, since the edges were corrected after the charge had settled, and the k-mesh misses the band's extremum. It means that there is little or no barrier, and that the other is about the gap.", "The joined cell has rearranged, moving an atom of In in InGaZnO₄ by 1.2 Å, and another search could end elsewhere."]}, "run_times": ["structure search with the learned potential PET-MAD and D3 (244 atoms): 593 s on 16 vCPUs (AMD EPYC).", "r²SCAN+rVV10 potentials and edges of a bulk crystal in our DFT code (7 atoms): 7 s on 16 vCPUs (AMD EPYC).", "HSE06 band edges of a bulk crystal in our DFT code (7 atoms): 10 s on 16 vCPUs (AMD EPYC).", "r²SCAN+rVV10 relaxation of a slab in our DFT code, 3 runs (90 to 244 atoms): 82 to 1,018 s each on 16 vCPUs (Intel Xeon).", "r²SCAN+rVV10 single point of a slab in our DFT code (244 atoms): 342 s on 60 vCPUs (AMD EPYC).", "r²SCAN+rVV10 single point of a slab in our DFT code, 2 runs (90 to 154 atoms): 117 to 257 s each on 16 vCPUs (AMD EPYC, Intel Xeon)."]}